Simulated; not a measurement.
{"formula": "Sr3LaRhO6", "space_group": "R-3c", "property": "phonon spectrum", "method": {"name": "harmonic phonons by finite displacements in r²SCAN", "program": "The DFT code for the forces and phonopy 4.13 for the interpolation, with our own scripts for the force constants and sums", "known_error": "In our tests of r²SCAN on insulators without moments, the highest optical frequency at Γ, without any longitudinal shift, was typically 1.3% from the measured one (91 crystals) and the entropy at 298 K 1.2% (62), with nine in ten within about 6 and 4%, but one soft polar mode was 30% too low."}, "notes": ["The force constants are from frozen waves at 4 distinct wavevectors, on a superlattice that is at least 13 Å across.", "The LO–TO splitting is from Born charges and ε∞ found by perturbation theory with r²SCAN.", "The optical frequencies at Γ are without the shift of the longitudinal modes.", "The sums over the modes are given whether or not the crystal survives to each temperature, and leave out anharmonicity and thermal expansion.", "An instability between the calculated wavevectors could be missed, as could a weak one to a uniform strain.", "The Debye temperature is that of a Debye spectrum with the same mean frequency, and can lie far from the usual one, which rests on the sound waves.", "The dispersion's lines are in the reciprocal axes of the conventional cell, and run from Γ up to the wave that doubles the primitive cell. A point with * is interpolated, which is least sure for the lowest branches, and can make a real mode imaginary. At ζ = 0 the longitudinal modes have their shift for that direction.", "Wavevectors q are in the reciprocal axes of the conventional cell.", "The remaining notes are on the crystal's structure and ground state.", "In our tests on compounds of Rh, Ir, Pd, Pt or Au with oxygen or a halogen, the gap in r²SCAN was typically 30 to 50% narrower than HSE06's, which may itself be too wide."], "values": {"has_imaginary_modes": false, "highest_frequency_cm-1": 565, "optical_frequencies_at_gamma_cm-1": [76, 76, 111, 112, 112, 112, 114, 117, 117, 129, 129, 133, 141, 146, 146, 151, 151, 159, 164, 164, 177, 177, 188, 193, 193, 198, 211, 213, 218, 242, 242, 246, 289, 289, 290, 290, 293, 313, 313, 342, 342, 349, 349, 367, 367, 373, 376, 379, 379, 408, 436, 446, 446, 467, 477, 477, 499, 499, 500, 500, 511, 515, 545], "highest_longitudinal_frequency_at_gamma_cm-1": 565, "frequencies_at_zone_boundary_cm-1": {"q = (1/2, 0, 1/2)": [59, 59, 70, 70, 107, 107, 115, 115, 118, 118, 123, 123, 126, 126, 133, 133, 140, 140, 145, 145, 164, 164, 173, 173, 179, 179, 186, 186, 196, 196, 234, 234, 252, 252, 258, 258, 285, 285, 310, 310, 316, 316, 344, 344, 353, 353, 364, 364, 370, 370, 394, 394, 437, 437, 464, 464, 473, 473, 482, 482, 492, 492, 534, 534, 543, 543], "q = (0, 1/2, 1)": [71, 72, 88, 96, 96, 101, 103, 106, 109, 117, 127, 128, 128, 132, 139, 141, 142, 144, 148, 160, 161, 162, 169, 171, 176, 183, 184, 185, 194, 195, 215, 219, 232, 250, 259, 269, 291, 294, 296, 308, 324, 327, 333, 347, 354, 355, 359, 365, 370, 375, 387, 413, 438, 445, 458, 459, 468, 481, 486, 486, 503, 504, 514, 524, 544, 555], "q = (0, 0, 3/2)": [92, 92, 92, 92, 107, 107, 115, 115, 115, 115, 117, 117, 132, 132, 132, 132, 150, 150, 160, 160, 160, 160, 169, 169, 169, 169, 171, 171, 190, 190, 226, 226, 248, 248, 248, 248, 295, 295, 317, 317, 317, 317, 345, 345, 345, 345, 369, 369, 369, 369, 384, 384, 456, 456, 456, 456, 463, 463, 503, 503, 525, 525, 525, 525, 527, 527]}, "dispersion_cm-1": {"(ζ, 0, 0)": {"ζ = 0": [0, 0, 0, 76, 76, 111, 112, 112, 112, 114, 117, 119, 129, 133, 136, 141, 146, 150, 151, 151, 159, 164, 173, 177, 188, 193, 193, 198, 211, 213, 218, 232, 242, 242, 246, 289, 290, 290, 292, 293, 313, 318, 342, 342, 349, 349, 367, 367, 373, 376, 379, 380, 408, 436, 446, 467, 477, 477, 487, 499, 499, 500, 511, 515, 545, 565], "ζ = 3/4*": [73, 78, 82, 82, 97, 108, 108, 110, 113, 114, 122, 124, 124, 137, 139, 140, 141, 147, 153, 155, 162, 163, 169, 170, 173, 177, 183, 188, 196, 198, 214, 222, 230, 247, 259, 274, 282, 300, 306, 315, 317, 320, 344, 350, 353, 357, 359, 362, 363, 372, 384, 409, 442, 443, 456, 463, 466, 479, 481, 490, 510, 511, 514, 525, 542, 549], "ζ = 3/2": [71, 72, 88, 96, 96, 101, 103, 106, 109, 117, 127, 128, 128, 132, 139, 141, 142, 144, 148, 160, 161, 162, 169, 171, 176, 183, 184, 185, 194, 195, 215, 219, 232, 250, 259, 269, 291, 294, 296, 308, 324, 327, 333, 347, 354, 355, 359, 365, 370, 375, 387, 413, 438, 445, 458, 459, 468, 481, 486, 486, 503, 504, 514, 524, 544, 555]}, "(ζ, ζ, 0)": {"ζ = 0": [0, 0, 0, 76, 76, 111, 112, 112, 112, 114, 117, 119, 129, 133, 136, 141, 146, 150, 151, 151, 159, 164, 173, 177, 188, 193, 193, 198, 211, 213, 218, 232, 242, 242, 246, 289, 290, 290, 292, 293, 313, 318, 342, 342, 349, 349, 367, 367, 373, 376, 379, 380, 408, 436, 446, 467, 477, 477, 487, 499, 499, 500, 511, 515, 545, 565], "ζ = 1/3*": [55, 67, 75, 89, 97, 104, 104, 113, 113, 118, 121, 124, 125, 131, 134, 136, 142, 149, 154, 160, 163, 163, 169, 170, 175, 183, 190, 194, 200, 207, 214, 219, 231, 250, 253, 275, 287, 295, 297, 305, 320, 325, 333, 349, 353, 354, 356, 364, 367, 374, 384, 409, 432, 445, 459, 467, 470, 476, 478, 484, 500, 509, 513, 523, 545, 558], "ζ = 1/2": [71, 72, 88, 96, 96, 101, 103, 106, 109, 117, 127, 128, 128, 132, 139, 141, 142, 144, 148, 160, 161, 162, 169, 171, 176, 183, 184, 185, 194, 195, 215, 219, 232, 250, 259, 269, 291, 294, 296, 308, 324, 327, 333, 347, 354, 355, 359, 365, 370, 375, 387, 413, 438, 445, 458, 459, 468, 481, 486, 486, 503, 504, 514, 524, 544, 555]}, "(0, 0, ζ)": {"ζ = 0": [0, 0, 0, 76, 76, 111, 112, 112, 112, 114, 117, 117, 129, 129, 137, 141, 146, 146, 151, 151, 159, 164, 164, 177, 177, 188, 193, 193, 198, 211, 218, 242, 242, 246, 264, 289, 289, 290, 290, 293, 313, 313, 342, 342, 349, 349, 367, 367, 376, 379, 379, 404, 436, 446, 446, 467, 477, 477, 499, 499, 500, 500, 511, 515, 544, 545], "ζ = 3/4*": [64, 64, 84, 84, 99, 102, 109, 109, 115, 115, 120, 126, 126, 129, 133, 144, 150, 150, 156, 156, 160, 160, 166, 169, 169, 173, 187, 190, 190, 191, 226, 234, 239, 239, 270, 270, 274, 305, 311, 311, 320, 320, 348, 348, 354, 354, 360, 360, 372, 372, 383, 408, 443, 443, 444, 468, 468, 471, 480, 495, 495, 519, 529, 529, 532, 539], "ζ = 3/2": [92, 92, 92, 92, 107, 107, 115, 115, 115, 115, 117, 117, 132, 132, 132, 132, 150, 150, 160, 160, 160, 160, 169, 169, 169, 169, 171, 171, 190, 190, 226, 226, 248, 248, 248, 248, 295, 295, 317, 317, 317, 317, 345, 345, 345, 345, 369, 369, 369, 369, 384, 384, 456, 456, 456, 456, 463, 463, 503, 503, 525, 525, 525, 525, 527, 527]}}, "density_of_states": {"bin_width_cm-1": 40, "percent_of_modes": [0, 4, 12, 15, 14, 5, 5, 7, 8, 7, 2, 8, 7, 5, 0]}, "mean_frequency_cm-1": 271, "mean_frequency_by_element_cm-1": {"Sr": 139, "La": 150, "Rh": 239, "O": 363}, "debye_temperature_of_the_mean_frequency_K": 520, "widest_gap_cm-1": 0, "zero_point_energy_meV_per_atom": 50.4, "vibrational_free_energy_meV_per_atom": {"50 K": 50, "100 K": 48, "200 K": 36, "298 K": 15, "600 K": -89, "1000 K": -283}, "vibrational_entropy_J_per_K_mol_atoms": {"50 K": 1.7, "100 K": 6.6, "200 K": 16.5, "298 K": 24.4, "600 K": 40.3, "1000 K": 52.7}, "isochoric_heat_capacity_J_per_K_mol_atoms": {"50 K": 4.1, "100 K": 10.5, "200 K": 18.0, "298 K": 21.2, "600 K": 23.9, "1000 K": 24.5}, "isochoric_specific_heat_at_298_K_J_per_g_K": 0.387, "mean_on_site_force_constant_N_per_m": {"Sr": 110, "La": 245, "Rh": 446, "O": 137}, "rms_displacement_along_one_axis_at_298_K_Å": {"Sr": 0.079, "La": 0.071, "Rh": 0.059, "O": 0.086}, "rms_displacement_along_one_axis_at_0_K_Å": {"Sr": 0.039, "La": 0.032, "Rh": 0.03, "O": 0.059}, "rms_displacement_by_axis_at_298_K_Å": {"Sr": {"c": 0.078, "perpendicular to c": 0.079}, "La": {"c": 0.059, "perpendicular to c": 0.077}, "Rh": {"c": 0.055, "perpendicular to c": 0.061}, "O": {"c": 0.079, "perpendicular to c": 0.089}}}, "structure": {"cell": {"a": 9.831, "c": 11.695}, "sites": [["Sr", "18e", 0.3714, 0, 0.25], ["La", "6a", 0, 0, 0.25], ["Rh", "6b", 0, 0, 0], ["O", "36f", 0.0263, 0.1853, 0.395]], "relaxed_in": "r²SCAN", "starting_structure": "a guess, made by putting other elements into another crystal's structure, and relaxing or resizing it with learned potentials"}, "ground_state": {"method": "r²SCAN", "program": "dft", "energy_above_hull_meV_per_atom": 0, "magnetic_order": "none"}, "notes_on_the_results": {"notes": ["The zone's boundary is listed only where a wave doubles the cell. The softest mode there has 42% of its kinetic energy on Sr, 37% on La and 12% on O, and moves the atoms mostly perpendicular to c. La moves furthest.", "The spectrum has no gap wider than 6 cm⁻¹."]}, "run_times": {"this_property": ["r²SCAN single point (22 atoms, 128 k-points): 37 s on 4 vCPUs (AMD EPYC).", "r²SCAN single point, 56 runs: from 26 s (22 atoms, 128 k-points) to 72 s (44 atoms, 64 k-points) on 16 vCPUs (AMD EPYC), summing to 45 min.", "r²SCAN DFPT permittivity and Born charges with their ground state (22 atoms, 54 k-points, further k-points of its own for the field's response): 18 s on 16 vCPUs (AMD EPYC).", "phonopy, phonon spectrum and thermal properties from given force constants (22 atoms): 5 s on 4 vCPUs (AMD EPYC).", "phonopy, phonon density of states from given force constants (22 atoms): 2 s on 4 vCPUs (AMD EPYC).", "phonopy, phonon dispersion from given force constants (22 atoms): 2 s on 4 vCPUs (AMD EPYC).", "Together these used 12 vCPU-hours."]}}